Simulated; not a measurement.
{"film": "amorphous In–Zn oxide (In:Zn = 1:2)", "defect": "one H in an oxygen vacancy", "series": "Single H atoms in oxygen vacancies in amorphous In–Zn oxide (In:Zn = 1:2), from site to site", "method": "Plane-wave PAW DFT in our DFT code, at the one k-point (¼, ¼, ¼) and at the film's own fixed lattice. r²SCAN found the structures, with the middle of a smooth cutoff at 330 eV in the searches and then at 540 eV. HSE06, DD-PBE0 and HISS are single points at those structures, at 510 eV. DD-PBE0 has 1/ε∞ = 0.249 of exact exchange, by the film's calculated ε∞, and HISS is a double range-separated hybrid. An even number of electrons was relaxed without spin, and then tested for a lower magnetic state in r²SCAN, but in the hybrids only at saddles with a narrow gap. \"HSE06, relaxed\" is no single point, but has each structure converged again in HSE06. At each charge DFT relaxed starting structures about the site, and for a full shell that stayed there a learned potential proposed more. The lowest form at the site was taken, which needn't be the lowest in the cell. Where hops were searched, it then settled, step by step, into any lower minimum that it reaches with its electrons kept, either over less than 0.2 eV or, if that minimum is no hop away, by a way no higher than its lowest hop. Values are for the settled form unless they say otherwise. Only forms with the H on metal were searched, and a hydroxyl beside trapped electrons may lie lower. Further electrons count as the defect's if a metal within 4.2 Å of the H has a good share of them, so their trap may be a new bond beside it. Some starts at −1 moved metals or an O by 1 to 3 Å to make room for one, and how fast such a form arises is unknown. The learned potential followed up only the first round of those starts, and only where that gave a new or lower form. A hop moves an O or H by over 1.5 Å to another site, or changes what an H is bonded to. It keeps any trapped electrons at every minimum and saddle on its way, and in r²SCAN has a barrier back of at least 0.15 eV. Its barrier is r²SCAN's highest saddle over the start, with no zero-point energy or correction for images. Where it has several, those within 0.1 eV of that one were tested too, and some lower ones, as where its prefactor is large. Its rate adds the waiting time over any of them that lengthens the wait by a quarter or more in some method. An untested one may still be the slowest. A rate is along that one way, and counts no time in any minimum but the start. A hop's end may fall further. A single hop may be undone, so these aren't the activation energies of diffusion. Climbing-image nudged elastic bands (NEBs) ran towards the likeliest neighbouring minima. A saddle was sought at each hump, and any that converged was relaxed down both sides, until saddles, or NEBs with no hump, joined the two ends, or a few rounds had run. The lowest hops found are given, with each sort of end in turn. Rates are from harmonic transition-state theory with quantum modes and no thermal expansion, times Skodje and Truhlar's tunnelling factor for a parabolic barrier. A prefactor is one saddle's rate divided by exp(−barrier/kT), so it includes the zero-point energy, which the barrier leaves out. Every method's rate has r²SCAN's prefactor, in which any other mode within 15 cm⁻¹ of zero counts as 15. The modes are the whole cell's, at the lower cutoff. Structures and charges are r²SCAN's. In, Ga and Zn count as bonded to O within 2.65, 2.35 and 2.5 Å, and to H within 2.45, 2.2 and 2.25. A bond to O is broken or made if it passes that by 0.15 Å on both sides. Coordinates are in Å from the O, the vacant site, the H or the middle of two H.", "film's_making": "The film is modelled by 7 cubic, periodic and stoichiometric cells of 156 atoms, with no surface and no hydrogen of their own. A learned potential cooled each from a melt, at 10 K/ps from 1,900 to 700 K, at no pressure. 1 more of this film's cells was dropped for beginning to crystallise. r²SCAN relaxed the cells to zero pressure, though a cube keeps a shear stress of about 1 GPa, and aged them: it put a vacancy (neutral, and +2) or a proton at each O, or a hydride beside each metal atom, relaxed, undid that and relaxed again, and kept any form that was over 0.04 eV lower with no O–O or metal–metal bond. A wider search can still find lower ones. A sputtered or ALD film isn't made so, and its structure may differ.", "known_errors": "At 34 sites r²SCAN's search was repeated with twice the effort and another seed. Of their 50 lowest barriers, 37 stayed within 0.05 eV. The rest moved by a median of 24%, and three several-fold, mostly as the defect began in another form. At the full cutoff and with opposite finite differences, 12 hops' r²SCAN prefactors moved by 0.08 of a decade (root mean square; 20%), but the harmonic approximation itself wasn't tested. Converged again in cells eight times as large, in r²SCAN at the lower cutoff, 61 barriers moved by 0.10 eV (root mean square; 12% of their mean), and most where the defect rearranges the film widely. Nine more had saddles whose filled level lay over r²SCAN's conduction edge or within 0.3 eV of it, and at least four of those ionised. Even with their electrons kept at the defect, the nine fell by 25% on average (17% in HSE06 at those structures), and two by over 75%. At the same structures, 31 r²SCAN barriers differed in VASP by 0.05 eV (root mean square; 6%). Against the RPA at the same structures, 36 barriers of defects with H were on average 12% lower in r²SCAN, and 7 to 8% in HSE06 and DD-PBE0, while HISS's scattered by 12%. For 24 of bare vacancies, the root mean square difference was 5% in HSE06 and DD-PBE0, 10% in r²SCAN and 14% in HISS.", "lab_check": "We found no measured barrier or rate that is known to be this defect's, so these values are unchecked. Models of films' anneals and transistors' drift that were built on like calculations have missed their tests against measurements.", "cell": {"atoms": "In24 Zn48 O84", "side_Å": 12.44, "film's_density_g/cm³": 6.17}, "site": "cell 7, site 103 (In3Zn2), an O that was chosen at random, apart from its cell's others", "charges": [{"charge": "+1", "start": {"vacant_O_site_in_the_perfect_film": {"its_metals_(and_how_many_O_each_has)": "Zn at 1.95 Å (4 O), In at 2.15 Å (6 O), In at 2.23 Å (6 O), Zn at 2.46 Å (5 O), In at 2.48 Å (6 O)", "Bader_charge_e": -1.3, "electron's_potential_energy_over_the_mean_at_O_eV": 0.1}, "hydrogen_is": "H on metal", "hydrogen": [{"nearest_O_Å": 2.448, "its_metals": "In at 1.84 Å (5 O), Zn at 1.87 Å (4 O)", "Bader_charge_e": -0.45}]}, "search": "50 relaxations at neighbouring places, 20 NEBs and 26 saddles", "ionising": "It can give electrons to the conduction band, as it becomes a hydroxyl. In r²SCAN the lowest such way found has its top 1.51 eV over the start. That is only an upper bound, and has no rate, since the band lies well over its true edge at this k-point.", "hops": [{"hop": "H moves among the metals", "saddles_on_the_way": 2, "H_moves_Å": [3.58], "film's_change": {"furthest_move": "In by 0.78 Å", "move_over_0.5_Å": "1 In and 1 O", "bonds_broken": "1 In–O and 1 Zn–O", "bonds_made": "1 In–O"}, "saddle": {"its_unstable_mode_moves_most": "H", "hydrogen": [{"nearest_O_Å": 2.418, "its_metals": "In at 1.97 Å (5 O), Zn at 2.13 Å (4 O)", "Bader_charge_e": -0.44}], "atoms_within_3.5_Å_of_the_moving_H_xyz": "H 0.00 0.00 0.00; In 1.29 -1.48 -0.17; Zn 1.04 1.06 1.52; O 2.36 0.30 0.41; O -0.73 0.81 -2.27; Zn -1.51 -1.19 1.68; O -0.44 -2.50 0.66; O -0.10 -0.21 2.62; O -2.63 -0.24 0.28; Zn -2.08 -0.48 -1.64; O 1.94 -0.71 -2.17; In -0.41 2.70 -1.41; Zn 2.89 0.91 -1.36; Zn 0.77 0.21 -3.33; O 0.06 2.64 2.19", "imaginary_wavenumber_cm⁻¹": 169}, "end": {"hydrogen_is": "H on metal", "hydrogen": [{"nearest_O_Å": 2.467, "its_metals": "Zn at 1.77 Å (4 O), In at 1.86 Å (5 O)", "Bader_charge_e": -0.43}]}, "end_over_the_start_eV": {"r²SCAN": 0.77, "HSE06": 0.82, "DD-PBE0": 0.82, "HISS": 0.88, "HSE06, relaxed": 0.82}, "barrier_eV": {"r²SCAN": 1.21, "HSE06": 1.26, "DD-PBE0": 1.26, "HISS": 1.39, "HSE06, relaxed": 1.25}, "barrier's_range_across_methods": {"eV": 0.19, "percent_of_their_mean": 15}, "zero-point_change_eV": -0.05, "rates": {"100 °C": {"prefactor_THz": 48.0, "log10_of_the_rate_per_second": {"r²SCAN": -2.6, "HSE06": -3.3, "DD-PBE0": -3.3, "HISS": -5.2, "HSE06, relaxed": -3.3}, "range_in_decades": 2.5, "H's_rate_over_D's": 1.4}, "250 °C": {"prefactor_THz": 37.0, "log10_of_the_rate_per_second": {"r²SCAN": 1.9, "HSE06": 1.5, "DD-PBE0": 1.4, "HISS": 0.1, "HSE06, relaxed": 1.5}, "range_in_decades": 1.8, "H's_rate_over_D's": 1.3}, "400 °C": {"prefactor_THz": 33.0, "log10_of_the_rate_per_second": {"r²SCAN": 4.5, "HSE06": 4.1, "DD-PBE0": 4.1, "HISS": 3.1, "HSE06, relaxed": 4.1}, "range_in_decades": 1.4, "H's_rate_over_D's": 1.2}}}, {"hop": "from H on metal to a hydroxyl", "saddles_on_the_way": 2, "H_moves_Å": [3.68], "film's_change": {"furthest_move": "O by 1.22 Å", "move_over_0.5_Å": "8 O, 4 Zn and 2 In", "bonds_broken": "4 In–O and 4 Zn–O", "bonds_made": "5 In–O and 4 Zn–O"}, "saddle": {"its_unstable_mode_moves_most": "H", "hydrogen": [{"nearest_O_Å": 1.389, "next_O_Å": 2.3, "between_those_O_Å": 3.06, "nearest_O's_metals": "Zn at 2.08 Å (4 O), Zn at 2.08 Å (4 O), Zn at 2.10 Å (5 O), In at 2.30 Å (5 O)", "its_metals": "Zn at 1.87 Å (3 O), In at 1.98 Å (5 O)", "Bader_charge_e": 0.01}], "atoms_within_3.5_Å_of_the_moving_H_xyz": "H 0.00 0.00 0.00; O 0.48 0.31 -1.27; Zn -0.24 -0.80 1.67; In -1.75 0.50 -0.76; Zn 0.71 2.13 -0.26; O 0.98 -1.95 0.74; Zn 1.70 -1.36 -1.00; O 0.60 2.23 1.77; O -1.37 2.57 -0.08; O 2.65 1.40 -0.04; O -1.96 -1.31 -1.85; O 1.19 -0.27 3.12; In 2.47 1.03 2.05; Zn 1.32 0.80 -3.10; Zn -0.45 -1.90 -2.88", "imaginary_wavenumber_cm⁻¹": 1394}, "end": {"hydrogen_is": "a hydroxyl", "hydrogen": [{"nearest_O_Å": 1.049, "next_O_Å": 1.42, "between_those_O_Å": 2.47, "nearest_O's_metals": "Zn at 1.99 Å (4 O), Zn at 2.05 Å (4 O), In at 2.43 Å (5 O)", "Bader_charge_e": 0.61}], "trapped_electrons": {"of_the_highest_filled_level": "Zn with 3 O has 19% (and gains 0.46 e), In with 5 O has 17% (and gains 0.60 e)", "closest_of_those_metals": "Zn–In at 2.76 Å, against 3.44 in the perfect film"}}, "end_over_the_start_eV": {"r²SCAN": 0.73, "HSE06": 0.65, "DD-PBE0": 0.66, "HISS": 0.92, "HSE06, relaxed": 0.64}, "barrier_eV": {"r²SCAN": 2.45, "HSE06": 2.54, "DD-PBE0": 2.56, "HISS": 2.9, "HSE06, relaxed": 2.54}, "barrier's_range_across_methods": {"eV": 0.44, "percent_of_their_mean": 17}, "zero-point_change_eV": -0.06, "rates": {"100 °C": {"prefactor_THz": 700.0, "log10_of_the_rate_per_second": {"r²SCAN": -18.3, "HSE06": -19.5, "DD-PBE0": -19.7, "HISS": -24.3, "HSE06, relaxed": -19.5}, "range_in_decades": 6.0, "H's_rate_over_D's": 4.9}, "250 °C": {"prefactor_THz": 190.0, "log10_of_the_rate_per_second": {"r²SCAN": -9.4, "HSE06": -10.2, "DD-PBE0": -10.4, "HISS": -13.6, "HSE06, relaxed": -10.2}, "range_in_decades": 4.3, "H's_rate_over_D's": 2.2}, "400 °C": {"prefactor_THz": 130.0, "log10_of_the_rate_per_second": {"r²SCAN": -4.3, "HSE06": -4.9, "DD-PBE0": -5.1, "HISS": -7.6, "HSE06, relaxed": -4.9}, "range_in_decades": 3.3, "H's_rate_over_D's": 1.8}}}, {"hop": "from H on metal to a hydroxyl", "saddles_on_the_way": 2, "H_moves_Å": [2.59], "film's_change": {"furthest_move": "O by 1.21 Å", "move_over_0.5_Å": "5 O, 4 Zn and 1 In", "bonds_broken": "4 In–O and 7 Zn–O", "bonds_made": "5 In–O and 4 Zn–O"}, "saddle": {"its_unstable_mode_moves_most": "H", "hydrogen": [{"nearest_O_Å": 1.425, "next_O_Å": 2.7, "between_those_O_Å": 3.15, "nearest_O's_metals": "Zn at 1.94 Å (4 O), Zn at 1.97 Å (4 O), Zn at 2.05 Å (4 O), Zn at 2.43 Å (3 O)", "its_metals": "Zn at 1.65 Å (3 O), Zn at 2.09 Å (4 O)", "Bader_charge_e": 0.02}], "atoms_within_3.5_Å_of_the_moving_H_xyz": "H 0.00 0.00 0.00; O 0.09 -0.92 1.09; Zn 1.46 0.77 -0.01; Zn -0.57 0.73 1.87; Zn -1.31 -2.05 0.30; O 2.47 -0.56 -0.94; O -2.31 -0.96 -1.04; In -0.07 1.71 -2.49; O -2.51 0.84 1.58; In -2.90 1.12 -0.51; O -0.01 2.60 2.02; O 2.76 1.07 1.44; O -0.06 -3.23 -0.76; In 1.75 -2.48 -1.51; Zn 1.05 -2.14 2.43", "imaginary_wavenumber_cm⁻¹": 1365}, "end": {"hydrogen_is": "a hydroxyl", "hydrogen": [{"nearest_O_Å": 0.979, "next_O_Å": 1.92, "between_those_O_Å": 2.89, "nearest_O's_metals": "Zn at 1.99 Å (4 O), Zn at 2.04 Å (4 O), Zn at 2.05 Å (4 O)", "Bader_charge_e": 0.59}], "trapped_electrons": {"of_the_highest_filled_level": "Zn with 2 O has 21% (and gains 0.66 e), In with 5 O has 11% (and gains 0.37 e)", "closest_of_those_metals": "Zn–In at 2.74 Å, against 3.44 in the perfect film"}}, "end_over_the_start_eV": {"r²SCAN": 1.17, "HSE06": 1.15, "DD-PBE0": 1.16, "HISS": 1.48, "HSE06, relaxed": 1.14}, "barrier_eV": {"r²SCAN": 2.67, "HSE06": 2.82, "DD-PBE0": 2.84, "HISS": 3.2, "HSE06, relaxed": 2.82}, "barrier's_range_across_methods": {"eV": 0.54, "percent_of_their_mean": 19}, "zero-point_change_eV": -0.06, "rates": {"100 °C": {"prefactor_THz": 1300.0, "log10_of_the_rate_per_second": {"r²SCAN": -20.9, "HSE06": -23.0, "DD-PBE0": -23.2, "HISS": -28.2, "HSE06, relaxed": -22.9}, "range_in_decades": 7.3, "H's_rate_over_D's": 4.3}, "250 °C": {"prefactor_THz": 390.0, "log10_of_the_rate_per_second": {"r²SCAN": -11.1, "HSE06": -12.6, "DD-PBE0": -12.7, "HISS": -16.3, "HSE06, relaxed": -12.5}, "range_in_decades": 5.2, "H's_rate_over_D's": 2.1}, "400 °C": {"prefactor_THz": 270.0, "log10_of_the_rate_per_second": {"r²SCAN": -5.5, "HSE06": -6.7, "DD-PBE0": -6.8, "HISS": -9.6, "HSE06, relaxed": -6.7}, "range_in_decades": 4.0, "H's_rate_over_D's": 1.8}}}]}], "note_on_the_runs": "A run of rough relaxations has up to four, with the time of all and the steps of the longest.", "run_times": ["rough r²SCAN relaxations of a search, in our DFT code, 16 runs (156 atoms): 197 to 389 s each on 8 vCPUs (AMD EPYC).", "rough r²SCAN bands, with their saddles and descents, in our DFT code, 20 runs (156 atoms): 104 to 1,578 s each on 8 vCPUs (AMD EPYC).", "r²SCAN saddle search and single point, in our DFT code, 4 runs (156 atoms): 148 to 204 s each on 8 vCPUs (AMD EPYC).", "single points in HSE06, DD-PBE0, HISS, with the search for lower states, in our DFT code, 6 runs (156 atoms): 34 to 39 s each on one H200.", "HSE06 saddle search and single point, in our DFT code, 3 runs (156 atoms): 22 to 31 s each on one H200.", "r²SCAN relaxation and single point, in our DFT code, 3 runs (156 atoms): 115 to 226 s each on 8 vCPUs (AMD EPYC).", "HSE06 relaxation and single point, in our DFT code, 3 runs (156 atoms): 18 to 21 s each on one H200.", "the whole cell's rough r²SCAN force constants, by finite differences, in our DFT code, 4 runs (156 atoms): 130 to 153 s each on one H200."]}